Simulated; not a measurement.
{"formula": "SrSi(AsO4)2", "space_group": "C2/m", "property": "lattice thermal conductivity", "of": {"temperature_K": 300}, "method": {"name": "harmonic phonons by finite displacements in r²SCAN", "program": "Our DFT code for the forces and phonopy 4.13 for the interpolation, with our own scripts for the force constants and sums", "known_error": "In our tests of r²SCAN, 11 of 136 crystals with a measured structure had an imaginary mode, and in 7 crystals whose lowest mode was at 20i to 73i cm⁻¹, VASP's lay within 9 cm⁻¹ of it."}, "notes": ["Wavevectors q are in the reciprocal axes of the conventional cell.", "The remaining notes are on the crystal's structure and ground state.", "The gap in r²SCAN is typically 20 to 30% too narrow, by our tests."], "caution": "Some of these results are doubtful; see the notes after them.", "values": {"conductivity_W_per_m_K": null}, "structure": {"cell": {"a": 7.902, "b": 5.207, "c": 7.33, "beta": 93.94}, "sites": [["Sr", "2a", 0, 0, 0], ["Si", "2c", 0, 0, 0.5], ["As", "4i", 0.3672, 0, 0.6992], ["O", "4i", 0.2198, 0, 0.5239], ["O", "4i", 0.3104, 0, 0.9123], ["O", "8j", 0.0066, 0.2365, 0.3214]], "relaxed_in": "r²SCAN", "starting_structure": "a guess, made by putting other elements into a structure that a learned potential had relaxed, and scaling its cell"}, "ground_state": {"method": "r²SCAN", "program": "our DFT code", "energy_above_hull_meV_per_atom": 71, "magnetic_order": "none"}, "notes_on_the_results": {"notes": ["No conductivity was calculated, since the Boltzmann equation needs every phonon to be real.", "There are imaginary modes at 2 of the 6 wavevectors that were calculated. The lowest calculated mode is 48i cm⁻¹ at q = (1, 0, 1/2). It has 65% of its kinetic energy on Sr and 33% on O, and moves the atoms mostly along b. Sr moves furthest. So the crystal would distort at 0 K, unless zero-point motion prevents it. Heat can make such a structure stable, which harmonic phonons can't show."]}, "run_times": {"this_property": ["Our DFT code, r²SCAN single point, 101 runs: from 9 s (12 atoms, 72 k-points) to 34 s (24 atoms, 36 k-points) on 4 vCPUs (AMD EPYC), summing to 34 min.", "Our DFT code, r²SCAN DFPT permittivity and Born charges with their ground state (12 atoms, 64 k-points, further k-points of its own for the field's response): 16 s on 16 vCPUs (AMD EPYC).", "phonopy, phonon spectrum and thermal properties from given force constants (12 atoms): 10 s on 4 vCPUs (Intel Xeon).", "phonopy, phonon density of states from given force constants (12 atoms): 4 s on 4 vCPUs (Intel Xeon).", "Together these used 2.4 vCPU-hours."]}}